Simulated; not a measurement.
{"material": "P4₂/mnm MgF₂(110) on P4₂/nmc ZrO₂(100)", "family": "junctions of semiconductors and insulators", "design": {"substrate": "ZrO2 P4_2/nmc", "film": "MgF2", "fit": 1}, "method": "One abrupt interface between two stoichiometric slabs in vacuum, at 0 K, with the film strained to the substrate. Indices are on the axes of each space group's standard setting. Each crystal was relaxed beforehand in r²SCAN+rVV10 in VASP. The learned potential PET-MAD ranked its faces and endings, and with D3 chose the arrangement, and but for magnetic metals and some other magnets set the film's thinning and inner displacements and each slab's far face, which DFT holds as they are. r²SCAN+rVV10 in our DFT code (PAW, 480 eV, dipole correction) relaxed up to 6 Å on each side of the interface, and the same atoms of each slab alone, for up to three pairs of endings. The values are those of the pair with the highest work of separation less the cost of its two cuts, which is the potential's less what the bare slabs gain in DFT. Band edges are those of the unstrained bulk crystals in HSE06, plus any spin–orbit shift from r²SCAN in VASP, lined up by the atoms' potentials in each slab's middle, and followed to the interface along any field there.", "check_against_measurements": {"summary": "The valence offsets were compared with published measurements on 103 pairs, whatever face was measured, and the conduction offsets on 40, many of them derived from measured gaps. They were 0.91 and 0.93 eV off (root mean square). Half of the valence offsets were within 0.38 eV, but 19 missed by over 1 eV, and the worst by 3.9 eV. Sorted afterwards, those with a face that is said to be made neutral by a partly filled plane, or with a warning of a field, did no better than predicting no change, and those with a gap of over 6 eV were about 1.2 eV off. The work and the dipole are unchecked. About a fifth of the library was added after this comparison: most of its magnets, ordered alloys and semimetals, every crystal of over 24 atoms, and those with Pr, Nd or a noble gas.", "properties": {"valence offset": {"bar": "missed, with a mean error in a change of 0.92 eV, against a bar of 0.35 and 1.76 for predicting no change", "least_change_taken_as_resolved": "0.95 eV"}, "conduction offset": {"bar": "missed, with a mean error in a change of 0.70 eV, against a bar of 0.35 and 1.42 for predicting no change", "least_change_taken_as_resolved": "0.95 eV"}}}, "warnings": ["Nothing tests how far the two crystals would react in time, or whether this interface could be grown. Other faces, endings or oxygen contents can give very different values."], "substrate": {"formula": "ZrO2", "space_group": "P4_2/nmc", "lattice_lengths_A": [3.596, 3.596, 5.201], "face": "(100)", "cells_in_the_ending": 1, "outer_planes_before_relaxing": "ZrO₂, ZrO₂ at 1.8 Å", "on_the_relaxed_bare_face": "each element's outermost atom lies at a depth of 0.0 Å for O and 0.3 Å for Zr", "hse06_gap_eV": 5.69, "r2scan_rvv10_gap_without_spin_orbit_coupling_eV": 4.58, "spin_orbit_coupling_included": true, "bare_ionisation_energy_eV": 7.11, "bare_electron_affinity_eV": 1.42}, "film": {"formula": "MgF2", "space_group": "P4_2/mnm", "lattice_lengths_A": [4.586, 4.586, 3.027], "face": "(110)", "cells_in_the_ending": 1, "outer_planes_before_relaxing": "F, Mg₂F₂ at 1.3 Å, F at 2.6 Å", "on_the_relaxed_bare_face": "each element's outermost atom lies at a depth of 0.0 Å for F and 1.2 Å for Mg", "note": "The lattice lengths are the unstrained crystal's, and the bare levels the strained film's.", "hse06_gap_eV": 9.63, "r2scan_rvv10_gap_without_spin_orbit_coupling_eV": 8.14, "spin_orbit_coupling_included": false, "bare_ionisation_energy_eV": 11.61, "bare_electron_affinity_eV": 1.98}, "fit": "3 cells of MgF₂(110) on 3 of ZrO₂(100), with [1-10] along [011], in 56.1 Å² and 207 atoms; the film is strained by −1.3% and −3.4% in the plane and +1.0% along its normal", "values": {"valence_offset_eV": -2.74, "conduction_offset_eV": 1.2, "work_of_separation_J_per_m2": 0.8, "shortest_distance_across_A": 2.03, "interface_dipole_eV": 1.77, "alignment": "straddling (type I), with the lower conduction edge in ZrO₂ and the higher valence edge in ZrO₂"}, "standard_errors": {}, "definitions": {"valence_offset_eV": "The film's valence edge less the substrate's.", "conduction_offset_eV": "The film's conduction edge less the substrate's.", "work_of_separation_J_per_m2": "The energy to part the interface into two relaxed slabs, with the film still strained.", "shortest_distance_across_A": "The shortest distance between an atom of the substrate and one of the film.", "interface_dipole_eV": "How far joining raises the film's levels against the substrate's, from where a common vacuum level puts them."}, "search": ["the learned potential PET-MAD, with D3's dispersion, relaxed 32 placings, and has a work of separation of 0.86 J/m² for this one", "ZrO₂ ends, before relaxing and in one cell of its face, in ZrO₂, ZrO₂ at 1.8 Å", "MgF₂ ends, before relaxing and in one cell of its face, in F, Mg₂F₂ at 1.3 Å, F at 2.6 Å"], "other_endings": [], "bonding": "shortest distance across 2.03 Å (Mg–O, the film's atom first); contacts within 1.17 times their covalent radii and 0.7 Å of both atoms' shortest: Mg–O 3.6 per nm² at 2.03 Å, F–Zr 5.3 per nm² at 2.23–2.44 Å", "structure": {"cell_A": [[3.596, 5.201, 0.0], [-7.192, 5.201, 0.0], [0.0, 0.0, 53.76]], "symbols": "Zr O O Zr O O Zr O O Zr O O Zr O O Zr O O Zr O O Zr O O Zr O O Zr O O Zr O O Zr O O Zr O O Zr O O Zr O O Zr O O Zr O O Zr O O Zr O O Zr O O Zr O O Zr O O Zr O O Zr O O Zr O O Zr O O Zr O O Zr O O Zr O O Zr O O Zr O O Zr O O Zr O O F Mg Mg F F F F Mg Mg F F F F Mg Mg F F F F Mg Mg F F F F Mg Mg F F F F Mg Mg F F F F Mg Mg F F F F Mg Mg F F F F Mg Mg F F F F Mg Mg F F F F Mg Mg F F F F Mg Mg F F F F Mg Mg F F F F Mg Mg F F F F Mg Mg F F F F Mg Mg F F F F Mg Mg F F F F Mg Mg F F F", "substrate_atoms": 99, "positions_from_the_learned_potential_A": [[-3.6, 7.31, 7.77], [-1.8, 6.18, 7.43], [-1.8, 8.63, 7.48], [-1.8, 4.76, 9.03], [-3.59, 5.95, 9.29], [-3.6, 8.59, 9.32], [-3.59, 7.75, 11.25], [-1.8, 6.8, 11.25], [-5.4, 4.19, 11.1], [-1.8, 5.2, 12.94], [-3.6, 6.24, 12.94], [-3.6, 8.84, 12.94], [-3.6, 7.8, 14.74], [-1.8, 6.76, 14.74], [-5.39, 4.16, 14.74], [-1.8, 5.2, 16.54], [-3.6, 6.24, 16.54], [-3.6, 8.84, 16.54], [-3.6, 7.8, 18.33], [-1.8, 6.76, 18.33], [-5.39, 4.16, 18.33], [-1.8, 5.2, 20.13], [-3.6, 6.24, 20.13], [-3.6, 8.84, 20.13], [-3.58, 7.87, 21.96], [-1.81, 6.79, 21.79], [-5.48, 4.15, 21.94], [-1.74, 4.99, 23.86], [-3.35, 6.36, 23.81], [-4.08, 8.88, 23.76], [-3.63, 7.76, 25.48], [-2.11, 6.94, 26.51], [-1.86, 8.89, 24.99], [-0.0, 2.11, 7.77], [-5.39, 6.18, 7.43], [1.8, 3.43, 7.48], [-5.39, 4.76, 9.03], [0.0, 0.75, 9.29], [-0.0, 3.39, 9.32], [0.0, 2.55, 11.25], [-5.39, 6.8, 11.25], [1.8, 4.19, 11.1], [-5.39, 5.2, 12.94], [0.0, 1.04, 12.94], [0.0, 3.64, 12.94], [0.0, 2.6, 14.74], [-5.39, 6.76, 14.74], [1.8, 4.16, 14.74], [-5.39, 5.2, 16.54], [0.0, 1.04, 16.54], [0.0, 3.64, 16.54], [0.0, 2.6, 18.33], [-5.39, 6.76, 18.33], [1.8, 4.16, 18.33], [-5.39, 5.2, 20.13], [0.0, 1.04, 20.13], [0.0, 3.64, 20.13], [0.07, 2.66, 21.95], [-5.31, 6.77, 21.92], [1.67, 4.19, 21.86], [-5.18, 5.24, 23.72], [0.12, 1.07, 23.62], [0.17, 3.71, 23.89], [0.19, 2.29, 25.42], [-5.29, 6.41, 25.39], [1.83, 3.48, 26.31], [-0.0, 7.31, 7.77], [1.8, 6.18, 7.43], [-1.8, 3.43, 7.48], [1.8, 4.76, 9.03], [0.0, 5.95, 9.29], [-3.6, 3.39, 9.32], [0.0, 7.75, 11.25], [-1.8, 1.6, 11.25], [-1.8, 4.19, 11.1], [1.8, 5.2, 12.94], [0.0, 6.24, 12.94], [-3.6, 3.64, 12.94], [-3.6, 2.6, 14.74], [-1.8, 1.56, 14.74], [-1.8, 4.16, 14.74], [1.8, 5.2, 16.54], [0.0, 6.24, 16.54], [-3.6, 3.64, 16.54], [-3.6, 2.6, 18.33], [-1.8, 1.56, 18.33], [-1.8, 4.16, 18.33], [1.8, 5.2, 20.13], [0.0, 6.24, 20.13], [-3.6, 3.64, 20.13], [-0.08, 7.78, 21.89], [-1.86, 1.55, 22.09], [-1.58, 4.17, 21.96], [1.78, 5.34, 23.73], [-0.24, 6.4, 24.0], [-3.49, 3.74, 23.58], [-3.64, 2.73, 25.51], [-1.71, 1.43, 25.31], [-1.99, 4.01, 25.57], [-0.47, 5.14, 46.33], [-2.28, 2.52, 44.86], [-1.68, 5.99, 45.16], [-0.58, 7.61, 45.08], [-2.78, 4.37, 45.12], [-0.49, 5.12, 43.73], [-2.28, 2.53, 42.96], [-0.48, 5.13, 41.74], [-3.48, 3.39, 41.65], [-2.41, 4.97, 41.7], [-0.95, 7.02, 41.71], [-2.28, 2.53, 40.38], [-0.48, 5.13, 39.71], [-2.28, 2.53, 38.41], [-1.68, 5.99, 38.41], [-0.61, 7.57, 38.41], [-2.75, 4.41, 38.41], [-0.48, 5.13, 37.11], [-2.28, 2.52, 36.44], [-0.48, 5.13, 35.13], [-3.48, 3.39, 35.13], [-2.41, 4.97, 35.14], [-0.95, 7.01, 35.13], [-2.28, 2.53, 33.83], [-0.48, 5.13, 33.16], [-2.27, 2.53, 31.91], [-1.7, 6.0, 31.85], [-0.61, 7.57, 31.81], [-2.78, 4.42, 31.86], [-0.51, 5.02, 30.63], [-2.14, 2.6, 29.96], [-0.46, 5.17, 28.74], [-3.46, 3.45, 28.81], [-2.34, 4.99, 28.6], [-0.88, 7.03, 29.0], [-2.63, 2.33, 27.46], [-2.87, 6.87, 46.33], [-4.68, 4.26, 44.86], [-4.08, 7.73, 45.16], [-2.98, 9.34, 45.08], [-5.18, 6.11, 45.12], [-2.89, 6.85, 43.73], [-4.67, 4.26, 42.96], [-2.88, 6.86, 41.74], [-5.88, 5.13, 41.65], [-4.81, 6.7, 41.7], [-3.35, 8.75, 41.71], [-4.68, 4.26, 40.38], [-2.88, 6.86, 39.71], [-4.68, 4.26, 38.41], [-4.08, 7.73, 38.41], [-3.01, 9.31, 38.41], [-5.15, 6.15, 38.41], [-2.88, 6.86, 37.11], [-4.68, 4.26, 36.44], [-2.88, 6.86, 35.13], [-5.88, 5.13, 35.13], [-4.8, 6.71, 35.14], [-3.35, 8.75, 35.13], [-4.68, 4.26, 33.83], [-2.88, 6.86, 33.16], [-4.7, 4.27, 31.87], [-4.1, 7.72, 31.8], [-3.03, 9.3, 31.83], [-5.16, 6.15, 31.9], [-2.93, 6.85, 30.51], [-4.74, 4.39, 29.9], [-2.72, 6.9, 28.45], [-5.79, 5.18, 28.39], [-4.67, 6.74, 28.33], [-3.32, 8.81, 28.35], [-4.45, 4.14, 27.31], [1.92, 3.4, 46.33], [0.12, 0.79, 44.86], [0.72, 4.26, 45.16], [1.81, 5.87, 45.08], [-0.38, 2.64, 45.12], [1.91, 3.38, 43.73], [0.12, 0.8, 42.96], [1.91, 3.39, 41.74], [-1.08, 1.66, 41.65], [-0.01, 3.24, 41.7], [1.44, 5.28, 41.71], [0.12, 0.79, 40.38], [1.91, 3.39, 39.71], [0.12, 0.79, 38.41], [0.72, 4.26, 38.41], [1.79, 5.84, 38.41], [-0.36, 2.68, 38.41], [1.91, 3.39, 37.11], [0.12, 0.79, 36.44], [1.91, 3.39, 35.13], [-1.08, 1.66, 35.13], [-0.01, 3.24, 35.14], [1.44, 5.28, 35.13], [0.12, 0.79, 33.83], [1.91, 3.39, 33.16], [0.12, 0.79, 31.82], [0.74, 4.23, 31.87], [1.79, 5.83, 31.8], [-0.34, 2.66, 31.91], [1.87, 3.35, 30.44], [0.2, 0.85, 29.81], [1.91, 3.42, 28.34], [-1.12, 1.67, 28.61], [-0.1, 3.31, 28.29], [1.43, 5.27, 28.63], [0.09, 0.98, 27.25]], "relaxed_positions_A": [[-3.6, 7.31, 7.77], [-1.8, 6.18, 7.43], [-1.8, 8.63, 7.48], [-1.8, 4.76, 9.03], [-3.59, 5.95, 9.29], [-3.6, 8.59, 9.32], [-3.59, 7.75, 11.25], [-1.8, 6.8, 11.25], [-5.4, 4.19, 11.1], [-1.8, 5.2, 12.94], [-3.6, 6.24, 12.94], [-3.6, 8.84, 12.94], [-3.6, 7.8, 14.74], [-1.8, 6.76, 14.74], [-5.39, 4.16, 14.74], [-1.8, 5.2, 16.54], [-3.6, 6.24, 16.54], [-3.6, 8.84, 16.54], [-3.6, 7.8, 18.33], [-1.8, 6.76, 18.33], [-5.39, 4.16, 18.33], [-1.8, 5.2, 20.13], [-3.6, 6.24, 20.13], [-3.6, 8.84, 20.13], [-3.58, 7.87, 21.97], [-1.82, 6.78, 21.8], [-5.47, 4.13, 21.94], [-1.73, 4.99, 23.86], [-3.35, 6.36, 23.81], [-4.08, 8.89, 23.77], [-3.63, 7.75, 25.47], [-2.14, 6.93, 26.53], [-1.86, 8.88, 24.99], [-0.0, 2.11, 7.77], [-5.39, 6.18, 7.43], [1.8, 3.43, 7.48], [-5.39, 4.76, 9.03], [0.0, 0.75, 9.29], [-0.0, 3.39, 9.32], [0.0, 2.55, 11.25], [-5.39, 6.8, 11.25], [1.8, 4.19, 11.1], [-5.39, 5.2, 12.94], [0.0, 1.04, 12.94], [0.0, 3.64, 12.94], [0.0, 2.6, 14.74], [-5.39, 6.76, 14.74], [1.8, 4.16, 14.74], [-5.39, 5.2, 16.54], [0.0, 1.04, 16.54], [0.0, 3.64, 16.54], [0.0, 2.6, 18.33], [-5.39, 6.76, 18.33], [1.8, 4.16, 18.33], [-5.39, 5.2, 20.13], [0.0, 1.04, 20.13], [0.0, 3.64, 20.13], [0.06, 2.65, 21.95], [-5.31, 6.76, 21.93], [1.68, 4.18, 21.86], [-5.18, 5.23, 23.72], [0.12, 1.06, 23.63], [0.17, 3.71, 23.89], [0.19, 2.28, 25.41], [-5.3, 6.38, 25.4], [1.82, 3.46, 26.31], [-0.0, 7.31, 7.77], [1.8, 6.18, 7.43], [-1.8, 3.43, 7.48], [1.8, 4.76, 9.03], [0.0, 5.95, 9.29], [-3.6, 3.39, 9.32], [0.0, 7.75, 11.25], [-1.8, 1.6, 11.25], [-1.8, 4.19, 11.1], [1.8, 5.2, 12.94], [0.0, 6.24, 12.94], [-3.6, 3.64, 12.94], [-3.6, 2.6, 14.74], [-1.8, 1.56, 14.74], [-1.8, 4.16, 14.74], [1.8, 5.2, 16.54], [0.0, 6.24, 16.54], [-3.6, 3.64, 16.54], [-3.6, 2.6, 18.33], [-1.8, 1.56, 18.33], [-1.8, 4.16, 18.33], [1.8, 5.2, 20.13], [0.0, 6.24, 20.13], [-3.6, 3.64, 20.13], [-0.09, 7.77, 21.89], [-1.86, 1.56, 22.08], [-1.58, 4.17, 21.96], [1.78, 5.34, 23.72], [-0.24, 6.41, 23.98], [-3.48, 3.75, 23.59], [-3.62, 2.74, 25.51], [-1.72, 1.43, 25.31], [-1.98, 4.01, 25.58], [-0.48, 5.13, 46.35], [-2.29, 2.52, 44.88], [-1.69, 5.99, 45.18], [-0.59, 7.61, 45.1], [-2.79, 4.37, 45.14], [-0.5, 5.12, 43.75], [-2.28, 2.53, 42.98], [-0.49, 5.12, 41.76], [-3.49, 3.39, 41.67], [-2.42, 4.97, 41.72], [-0.96, 7.02, 41.73], [-2.29, 2.52, 40.4], [-0.49, 5.12, 39.73], [-2.29, 2.52, 38.43], [-1.69, 5.99, 38.43], [-0.62, 7.57, 38.43], [-2.76, 4.41, 38.43], [-0.49, 5.12, 37.13], [-2.29, 2.52, 36.46], [-0.49, 5.12, 35.15], [-3.49, 3.39, 35.15], [-2.42, 4.97, 35.15], [-0.96, 7.01, 35.15], [-2.29, 2.52, 33.85], [-0.49, 5.12, 33.18], [-2.28, 2.53, 31.92], [-1.71, 6.0, 31.87], [-0.62, 7.57, 31.83], [-2.79, 4.41, 31.88], [-0.51, 5.02, 30.64], [-2.15, 2.6, 29.97], [-0.48, 5.17, 28.74], [-3.47, 3.45, 28.82], [-2.35, 4.98, 28.63], [-0.9, 7.03, 29.02], [-2.64, 2.32, 27.46], [-2.88, 6.87, 46.35], [-4.69, 4.26, 44.88], [-4.09, 7.72, 45.18], [-2.99, 9.34, 45.1], [-5.19, 6.1, 45.14], [-2.9, 6.85, 43.75], [-4.68, 4.26, 42.98], [-2.89, 6.86, 41.76], [-5.88, 5.13, 41.67], [-4.82, 6.7, 41.72], [-3.36, 8.75, 41.73], [-4.69, 4.26, 40.4], [-2.89, 6.86, 39.73], [-4.69, 4.26, 38.43], [-4.09, 7.73, 38.43], [-3.02, 9.31, 38.43], [-5.16, 6.14, 38.43], [-2.89, 6.86, 37.13], [-4.69, 4.26, 36.46], [-2.89, 6.86, 35.15], [-5.88, 5.12, 35.15], [-4.81, 6.71, 35.15], [-3.36, 8.75, 35.15], [-4.69, 4.26, 33.85], [-2.89, 6.86, 33.18], [-4.71, 4.26, 31.88], [-4.11, 7.72, 31.82], [-3.04, 9.3, 31.85], [-5.17, 6.15, 31.92], [-2.94, 6.85, 30.53], [-4.75, 4.39, 29.91], [-2.74, 6.9, 28.47], [-5.8, 5.18, 28.39], [-4.69, 6.74, 28.35], [-3.34, 8.82, 28.36], [-4.46, 4.14, 27.32], [1.91, 3.4, 46.35], [0.11, 0.79, 44.88], [0.71, 4.26, 45.18], [1.81, 5.87, 45.1], [-0.39, 2.64, 45.14], [1.9, 3.38, 43.75], [0.11, 0.8, 42.98], [1.91, 3.39, 41.76], [-1.09, 1.66, 41.67], [-0.02, 3.23, 41.72], [1.44, 5.28, 41.73], [0.11, 0.79, 40.4], [1.91, 3.39, 39.73], [0.11, 0.79, 38.43], [0.71, 4.26, 38.43], [1.78, 5.84, 38.43], [-0.36, 2.68, 38.43], [1.91, 3.39, 37.13], [0.11, 0.79, 36.46], [1.91, 3.39, 35.15], [-1.09, 1.66, 35.15], [-0.02, 3.24, 35.15], [1.43, 5.28, 35.15], [0.11, 0.79, 33.85], [1.91, 3.39, 33.18], [0.11, 0.78, 31.83], [0.73, 4.23, 31.88], [1.78, 5.83, 31.82], [-0.35, 2.66, 31.93], [1.86, 3.35, 30.46], [0.19, 0.85, 29.82], [1.9, 3.42, 28.34], [-1.13, 1.66, 28.62], [-0.12, 3.31, 28.3], [1.42, 5.27, 28.64], [0.09, 0.99, 27.26]], "largest_force_eV_per_A": 0.021}, "run_times": ["structure search with the learned potential PET-MAD and D3 (207 atoms): 639 s on 16 vCPUs (AMD EPYC).", "r²SCAN+rVV10 potentials and edges of a bulk crystal in our DFT code, 2 runs (6 atoms): 3 to 4 s each on 16 vCPUs (AMD EPYC).", "HSE06 band edges of a bulk crystal in our DFT code, 2 runs (6 atoms): 5 to 6 s each on 16 vCPUs (AMD EPYC, Intel Xeon).", "r²SCAN+rVV10 relaxation of a slab in our DFT code, 3 runs (99 to 207 atoms): 76 to 751 s each on 16 vCPUs (AMD EPYC).", "r²SCAN+rVV10 single point of a slab in our DFT code, 3 runs (99 to 207 atoms): 76 to 689 s each on 16 vCPUs (AMD EPYC, Intel Xeon)."]}